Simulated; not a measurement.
{"reaction": "W(CH3O)Br4 + CH3OH → W(CH3O)2Br3 + HBr", "what": "Protolysis in the gas: the CH3O of CH3OH takes the place of Br on W, and that leaves with its H.", "about": "One reaction of two uncharged molecules in the gas. The first is a precursor for atomic layer or chemical vapour deposition, a fragment of one or the product of its earlier exchanges, and the other a co-reactant, etchant, by-product or radical that it may meet. Such reactions run where doses overlap, and are only analogues of those on a surface. The reaction was listed by rule, so the same pair may react faster in another way, and its molecules may never have been made. Each is taken as a monomer, though some, such as BH3 and many of Al's, dimerise. Formulas show which atoms are joined, and no multiple bonds.", "method": {"program": "PySCF 2.15.1, in Gaussian basis sets with density fitting. Elements beyond Kr have scalar-relativistic core potentials, and lighter ones no relativity.", "search": "The learned potential OrbMol-v2 searched each molecule's shapes, conformers and spins. It sought the path from random guesses with the bonds half made, and by drawing the free molecules together, and followed each saddle down on both sides. Isomers of one complex are taken to interconvert freely.", "structures": "The lowest few forms of each molecule and the lowest path's saddles were relaxed in ωB97X-D3(BJ), in def2-TZVP with def2-SVP on C and H. So were that path's intermediates, and the reactants' complex and the deepest one where the potential binds them by over 34 kJ/mol, in one whole spin. That functional also gave the harmonic vibrations (by finite differences), the dipoles, the Mayer bond orders and the Hirshfeld charges, whose free atoms are spherical, spin-restricted Hartree–Fock ones.", "energies": "Single points on those structures in def2-TZVPD, with no counterpoise correction. ωB97M-V is the main method, and each molecule has the spin that is lowest in it. Open shells are unrestricted, and so is a singlet saddle, pair's complex or molecule with a partly filled d shell, where ωB97X-D3(BJ) finds that lower. Those states were tested for stability only in that functional, from which the others start. The d⁰ molecules of Cr, Ru and Os were tested too, unless a doubt says otherwise, but are taken as open shells only where all four functionals prefer that by 8 kJ/mol or more, since exact exchange favours it. Other singlet molecules are restricted and untested. r²SCAN has no exact exchange, and usually puts barriers too low. Spin–orbit coupling is left out, but for the levels of free O, OH and halogen atoms, which are from separate first-order PBE0 runs in our DFT code.", "thermal_terms": "Ideal gases at 1 bar, of rigid rotors with unscaled harmonic vibrations, each in one conformer. The entropy of modes under about 100 cm⁻¹ is damped by Grimme's formula. All the methods share these terms.", "rates": "Transition-state theory from the free reactants over each saddle, with Eckart's tunnelling. That is in series with their meeting, as hard spheres 5 Å across, and with the products' parting, by detailed balance with such a meeting (or for a single product, with its falling apart at kT/h). They're forward rates, in the limit of high pressure, with any complex in a steady state. An error of 10 kJ/mol changes one eightfold at 300 °C. The shared entropies' error can be tenfold too, and isn't in the spread."}, "known_errors": ["Against measurements on small molecules, ωB97M-V missed three of our five marks. Its reaction enthalpies are off by 7 kJ/mol on average (8%) in 27 cases with no transition metal, which passed, and by 20 (24%) in 14 with one, which missed. Its 16 rates of abstraction are off threefold on average, which passed. Its 12 other rates are off twentyfold, and their changes between like cases by 106%, which missed. The worst are its only two of transition metals: Ti(NMe2)4 with NH3 is ten million times too slow, for no known reason, and Fe(CO)4 with H2, which changes spin, 20,000 times too fast. Its 20 activation energies are off by 7 kJ/mol (42%), which missed. In that order CCSD(T), which lacks that Ti case, is off by 6%, 16%, elevenfold, eightfold and 21%. Four more cases have no calculated rate. Nearly all the rates are of silanes and germanes, and none is of Mo, W, Ru, Rh or Ir, nor of an exchange between centres, a silylation, an addition to an oxo or a transfer of O.", "In 47 random cases with a rate, most of them small, a separate search from other random starts gave one over ten times higher in 1 (2%), by 300,000 times, and over ten times lower in 2.", "DFT refines only the potential's lowest saddle for a stage, unless that fails. "], "molecules": {"W(CH3O)Br4": {"spin": "doublet", "reacting_bonds": ["W–Br 2.40 Å, order 1.16"], "charges_e": ["W +0.49"], "dipole_D": 4.28, "symmetry_number": 1}, "CH3OH": {"spin": "singlet", "reacting_bonds": ["H–O 0.96 Å, order 0.98"], "dipole_D": 1.78, "symmetry_number": 1}, "W(CH3O)2Br3": {"spin": "doublet", "reacting_bonds": ["W–O 1.82 Å, order 1.27"], "charges_e": ["W +0.57"], "dipole_D": 3.44, "symmetry_number": 1}, "HBr": {"spin": "singlet", "reacting_bonds": ["H–Br 1.42 Å, order 0.99"], "dipole_D": 0.95, "symmetry_number": 1}}, "reaction_enthalpy_at_298_K_kJ_mol": {"ωB97M-V": -32.9, "PW6B95-D3(BJ)": -24.5, "PBE0-D3(BJ)": -22.9, "r²SCAN-D4": -32.5, "range": "10.0 kJ/mol, 35% of their mean size", "signs": "agree"}, "of_which_zero_point_kJ_mol": -9.1, "reaction_entropy_at_298_K_J_mol_K": -22.8, "ωB97M-V_reaction_free_energy_at_1_bar_kJ_mol": {"100 °C": -24.2, "200 °C": -21.9, "300 °C": -19.6, "400 °C": -17.5}, "paths": [{"whole_spin": "doublet", "tries": 200, "path": "The lowest found. A lower one may exist.", "stages": [{"saddle_between": "the reactants' complex and the products' complex, by descents on the potential, whose saddle is like this one", "imaginary_mode_cm-1": "629i", "enthalpy_over_the_free_reactants_at_298_K_kJ_mol": {"ωB97M-V": -21.2, "PW6B95-D3(BJ)": -15.5, "PBE0-D3(BJ)": -20.0, "r²SCAN-D4": -30.6, "range": "15.1 kJ/mol, 69% of their mean size", "signs": "agree"}, "of_which_zero_point_kJ_mol": -8.4, "entropy_at_298_K_J_mol_K": -179.1, "parting": ["W–Br 2.79 Å, order 0.45", "H–O 1.48 Å, order 0.18"], "forming": ["W–O 1.94 Å, order 0.89", "H–Br 1.54 Å, order 0.73"], "charge_on_the_first_reactants_atoms_e": -0.06, "spin_on_them": 0.99, "structure_Å": "W 0.00 0.00 0.00; Br 1.42 0.01 -2.08; Br -2.05 1.13 -1.53; Br -1.51 0.14 1.94; Br 1.90 -0.53 1.37; C -0.99 -2.46 -1.60; H -0.90 -3.50 -1.25; H -0.32 -2.27 -2.45; H -2.04 -2.24 -1.87; O -0.62 -1.61 -0.54; C 1.33 2.79 -0.22; H 1.03 3.81 0.05; H 1.64 2.74 -1.27; H 2.17 2.46 0.42; O 0.22 1.93 0.00; H -0.99 2.02 -0.85"}], "lowest_complexes_found": [{"what": "the reactants' complex", "enthalpy_over_the_free_reactants_at_298_K_kJ_mol": {"ωB97M-V": -95.4, "PW6B95-D3(BJ)": -86.2, "PBE0-D3(BJ)": -85.3, "r²SCAN-D4": -86.5, "range": "10.1 kJ/mol, 11% of their mean size", "signs": "agree"}, "entropy_at_298_K_J_mol_K": -168.6, "parting": ["W–Br 2.50 Å, order 0.92", "H–O 0.97 Å, order 0.91"], "forming": ["W–O 2.21 Å, order 0.43", "H–Br 2.51 Å, order 0.03"], "charge_on_the_first_reactants_atoms_e": -0.22, "spin_on_them": 1.0}]}], "rates": {"°C": [100, 200, 300, 400], "log10_rate_constant_cm3_per_molecule_and_s": {"ωB97M-V": [-12.8, -13.3, -13.6, -13.7], "PW6B95-D3(BJ)": [-13.6, -13.9, -14.1, -14.2], "PBE0-D3(BJ)": [-13.0, -13.4, -13.7, -13.8], "r²SCAN-D4": [-11.5, -12.3, -12.7, -13.0], "range": [2.1, 1.6, 1.4, 1.2]}, "ωB97M-V_log10_chance_per_collision": [-3.4, -4.0, -4.3, -4.5], "ωB97M-V_limited_at_300_°C_by": "a saddle", "ωB97M-V_tunnelling_factor_at_the_highest_saddle": [1.0, 1.0, 1.0, 1.0]}, "doubts": ["An open 5d shell has strong spin–orbit coupling, which is left out, and can move these energies by tens of kJ/mol.", "Some of these results are doubtful; see the notes after them."], "notes_on_the_results": {"doubts": ["Its highest saddle lies below the free reactants in electronic energy, where transition-state theory overstates the rate. No barrier was sought on the way into the complex before it."]}, "run_times": ["search over shapes, conformers and spins, with the learned potential OrbMol-v2, 4 runs (2 to 14 atoms): 12 to 52 s each on 4 vCPUs (AMD EPYC).", "ωB97X-D3(BJ) relaxations and vibrations, and single points in four functionals, in PySCF (10 atoms): 6,263 s on 8 vCPUs (AMD EPYC).", "ωB97X-D3(BJ) relaxations and vibrations, and single points in four functionals, in PySCF, 2 runs (2 to 6 atoms): 10 to 31 s each on 4 vCPUs (AMD EPYC).", "ωB97X-D3(BJ) relaxations and vibrations, and single points in four functionals, in PySCF (14 atoms): 3,305 s on 16 vCPUs (Intel Xeon).", "search for a reaction's path, with the learned potential OrbMol-v2, 2 runs (16 atoms): 499 to 666 s each on 16 vCPUs (AMD EPYC).", "ωB97X-D3(BJ) saddle search and vibrations, and single points in four functionals, in PySCF (16 atoms): 4,451 s on 16 vCPUs (AMD EPYC).", "ωB97X-D3(BJ) relaxation of a complex, its vibrations, and single points in four functionals, in PySCF (16 atoms): 6,118 s on 16 vCPUs (AMD EPYC)."]}